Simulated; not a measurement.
{"material": "P6₃/mmc WSe₂(0001) on C2/m Al₂O₃(100)", "family": "junctions of semiconductors and insulators", "design": {"substrate": "Al2O3 C2/m", "film": "WSe2", "fit": 1}, "method": "One abrupt interface between two stoichiometric slabs in vacuum, at 0 K, with the film strained to the substrate. Each crystal was relaxed beforehand in r²SCAN+rVV10 in VASP. The learned potential PET-MAD ranked its faces and endings, and with D3 chose the arrangement, and but for a ferromagnet set the film's thinning and inner displacements and each slab's far face, which DFT holds as they are. r²SCAN+rVV10 in our DFT code (PAW, 480 eV, dipole correction) relaxed up to 6 Å on each side of the interface, and the same atoms of each slab alone, for up to three pairs of endings. The values are those of the pair with the highest work of separation less what its two cuts cost in the potential. Band edges are those of the unstrained bulk crystals in HSE06, plus any spin–orbit shift from r²SCAN in VASP, lined up by the atoms' potentials in each slab's middle, and followed to the interface along any field there.", "check_against_measurements": {"summary": "The valence offsets were compared with published measurements on 103 pairs, whatever face was measured, and the conduction offsets on 40, many of them derived from measured gaps. They were 0.91 and 0.93 eV off (root mean square). Half of the valence offsets were within 0.38 eV, but 19 missed by over 1 eV, and the worst by 3.9 eV. Sorted afterwards, those with a face that is said to be made neutral by a partly filled plane, or with a warning of a field, did no better than predicting no change, and those with a gap of over 6 eV were about 1.2 eV off. The work and the dipole are unchecked. About a fifth of the library was added after this comparison: most of its magnets, ordered alloys and semimetals, every crystal of over 24 atoms, and those with Pr, Nd or a noble gas.", "properties": {"valence offset": {"bar": "missed, with a mean error in a change of 0.92 eV, against a bar of 0.35 and 1.76 for predicting no change", "least_change_taken_as_resolved": "0.95 eV"}, "conduction offset": {"bar": "missed, with a mean error in a change of 0.70 eV, against a bar of 0.35 and 1.42 for predicting no change", "least_change_taken_as_resolved": "0.95 eV"}}}, "known_limit": "Our DFT code often warns that a k-mesh, which is shifted off Γ, lacks the crystal's symmetry. For 107 bulk crystals with that warning, the HSE06 gaps were within 0.1 eV of VASP's. Its effect on the slabs is untested.", "warnings": ["Nothing tests whether the two crystals would react, or whether this interface could be grown. Other faces, endings or oxygen contents can give very different values."], "caution": "Some of these results are doubtful; see the notes after them.", "substrate": {"formula": "Al2O3", "space_group": "C2/m", "lattice_lengths_A": [11.754, 2.903, 5.61], "face": "(100)", "cells_in_the_ending": 1, "outer_planes_before_relaxing": "AlO₂, Al at 0.9 Å, O₂ at 2.0 Å", "hse06_gap_eV": 6.64, "spin_orbit_coupling_included": false, "bare_ionisation_energy_eV": 7.94, "bare_electron_affinity_eV": 1.3}, "film": {"formula": "WSe2", "space_group": "P6_3/mmc", "lattice_lengths_A": [3.299, 3.299, 13.083], "face": "(0001)", "cells_in_the_ending": 1, "outer_planes_before_relaxing": "Se, W at 1.7 Å", "hse06_gap_eV": 1.42, "spin_orbit_coupling_included": true, "bare_ionisation_energy_eV": 5.08, "bare_electron_affinity_eV": 3.67}, "fit": "7 cells of WSe₂(0001) on 4 of Al₂O₃(100), with [1-100] along [010], in 65.1 Å² and 244 atoms; the film is strained by +1.6% and −2.8% in the plane and +0.7% along its normal", "values": {"valence_offset_eV": 2.75, "conduction_offset_eV": -2.47, "work_of_separation_J_per_m2": 0.4, "shortest_distance_across_A": 3.24, "interface_dipole_eV": -0.11, "alignment": "straddling (type I), with the lower conduction edge in WSe₂ and the higher valence edge in WSe₂"}, "standard_errors": {}, "definitions": {"valence_offset_eV": "The film's valence edge less the substrate's.", "conduction_offset_eV": "The film's conduction edge less the substrate's.", "work_of_separation_J_per_m2": "The energy to part the interface into two relaxed slabs, with the film still strained.", "shortest_distance_across_A": "The shortest distance between an atom of the substrate and one of the film.", "interface_dipole_eV": "How far joining raises the film's levels against the substrate's, from where a common vacuum level puts them."}, "search": ["the learned potential PET-MAD, with D3's dispersion, relaxed 32 placings, and has a work of separation of 0.38 J/m² for this one", "Al₂O₃ ends, before relaxing and in one cell of its face, in AlO₂, Al at 0.9 Å, O₂ at 2.0 Å", "WSe₂ ends, before relaxing and in one cell of its face, in Se, W at 1.7 Å"], "other_endings": [], "bonding": "shortest distance across 3.24 Å (Se–Al, the film's atom first); contacts within 1.17 times their covalent radii and 0.7 Å of both atoms' shortest: none", "structure": {"cell_A": [[-5.806, 0.0, 0.0], [-2.903, -11.219, 0.0], [0.0, 0.0, 60.48]], "symbols": "O O Al Al O O Al Al O O O O Al Al O O Al Al O O O O Al Al O O Al Al O O O O Al Al O O Al Al O O O O Al Al O O Al Al O O O O Al Al O O Al Al O O O O Al Al O O Al Al O O O O Al Al O O Al Al O O O O Al Al O O Al Al O O O O Al Al O O Al Al O O O O Al Al O O Al Al O O O O Al Al O O Al Al O O O O Al Al O O Al Al O O O O Al Al O O Al Al O O O O Al Al O O Al Al O O O O Al Al O O Al Al O O Se W Se Se W Se Se W Se Se W Se Se W Se Se W Se Se W Se Se W Se Se W Se Se W Se Se W Se Se W Se Se W Se Se W Se Se W Se Se W Se Se W Se Se W Se Se W Se Se W Se Se W Se Se W Se Se W Se Se W Se Se W Se Se W Se Se W Se Se W Se", "substrate_atoms": 160, "positions_from_the_learned_potential_A": [[-4.35, -4.47, 6.67], [-4.35, -1.3, 6.69], [-5.81, -0.08, 6.93], [-4.35, -2.89, 7.51], [-5.81, -2.91, 8.52], [-5.8, -0.05, 8.74], [-4.35, -0.09, 9.71], [-5.8, -2.81, 10.4], [-4.35, -1.64, 10.5], [-4.35, -4.16, 10.6], [-5.81, -2.97, 12.35], [-2.9, -5.5, 12.48], [-4.35, -4.33, 12.52], [-5.81, -1.45, 13.29], [-4.35, -1.5, 14.27], [-4.35, -4.2, 14.38], [-5.81, -4.25, 15.36], [-4.35, -1.37, 16.13], [-5.81, -0.2, 16.17], [-2.9, -2.73, 16.3], [-4.35, -1.55, 18.05], [-4.35, -4.08, 18.18], [-5.81, -2.9, 18.22], [-4.35, -0.02, 18.99], [-5.81, -0.07, 19.97], [-5.81, -2.78, 20.08], [-4.35, -2.83, 21.06], [-5.81, -5.56, 21.83], [-4.35, -4.38, 21.87], [-4.35, -1.3, 22.0], [-5.8, -0.12, 23.75], [-2.9, -2.62, 23.87], [-4.35, -1.46, 23.93], [-5.81, -4.19, 24.63], [-4.35, -4.21, 25.59], [-4.35, -1.37, 25.81], [-2.9, -1.38, 26.82], [-4.36, -4.2, 27.41], [-2.91, -2.97, 27.64], [-2.91, -5.42, 27.67], [-1.45, -4.47, 6.67], [-1.45, -1.3, 6.69], [-2.9, -0.08, 6.93], [-1.45, -2.89, 7.51], [-2.9, -2.91, 8.52], [-2.9, -0.05, 8.74], [-1.45, -0.09, 9.71], [-2.9, -2.81, 10.4], [-1.45, -1.64, 10.5], [-1.45, -4.16, 10.6], [-2.9, -2.97, 12.35], [-5.81, -5.5, 12.48], [-1.45, -4.33, 12.52], [-2.9, -1.45, 13.29], [-1.45, -1.5, 14.27], [-1.45, -4.2, 14.38], [-2.9, -4.25, 15.36], [-1.45, -1.37, 16.13], [-2.9, -0.2, 16.17], [-5.81, -2.73, 16.3], [-1.45, -1.55, 18.05], [-1.45, -4.08, 18.18], [-2.9, -2.9, 18.22], [-1.45, -0.02, 18.99], [-2.9, -0.07, 19.97], [-2.9, -2.78, 20.08], [-1.45, -2.83, 21.06], [-2.9, -5.56, 21.83], [-1.45, -4.38, 21.87], [-1.45, -1.3, 22.0], [-2.89, -0.13, 23.76], [-5.8, -2.63, 23.84], [-1.45, -1.47, 23.93], [-2.9, -4.18, 24.63], [-1.46, -4.23, 25.61], [-1.46, -1.36, 25.82], [-5.81, -1.39, 26.8], [-1.45, -4.2, 27.43], [-5.8, -2.97, 27.63], [-5.81, -5.42, 27.67], [-4.35, -10.08, 6.67], [-4.35, -6.91, 6.69], [-5.81, -5.69, 6.93], [-4.35, -8.5, 7.51], [-5.81, -8.52, 8.52], [-5.8, -5.66, 8.74], [-4.35, -5.7, 9.71], [-5.8, -8.42, 10.4], [-4.35, -7.25, 10.5], [-4.35, -9.77, 10.6], [-5.81, -8.58, 12.35], [-2.9, -11.11, 12.48], [-4.35, -9.94, 12.52], [-5.81, -7.06, 13.29], [-4.35, -7.11, 14.27], [-4.35, -9.81, 14.38], [-5.81, -9.86, 15.36], [-4.35, -6.98, 16.13], [-5.81, -5.81, 16.17], [-2.9, -8.34, 16.3], [-4.35, -7.16, 18.05], [-4.35, -9.69, 18.18], [-5.81, -8.51, 18.22], [-4.35, -5.63, 18.99], [-5.81, -5.68, 19.97], [-5.81, -8.39, 20.08], [-4.35, -8.44, 21.06], [-5.81, -11.17, 21.83], [-4.35, -9.99, 21.87], [-4.35, -6.91, 22.0], [-5.81, -5.73, 23.76], [-2.91, -8.24, 23.86], [-4.36, -7.07, 23.93], [-5.81, -9.8, 24.63], [-4.36, -9.84, 25.61], [-4.36, -6.98, 25.82], [-2.9, -7.0, 26.82], [-4.36, -9.81, 27.43], [-2.91, -8.58, 27.65], [-2.91, -11.03, 27.66], [-7.26, -10.08, 6.67], [-7.26, -6.91, 6.69], [-2.9, -5.69, 6.93], [-7.26, -8.5, 7.51], [-2.9, -8.52, 8.52], [-2.9, -5.66, 8.74], [-7.26, -5.7, 9.71], [-2.9, -8.42, 10.4], [-7.26, -7.25, 10.5], [-7.26, -9.77, 10.6], [-2.9, -8.58, 12.35], [-5.81, -11.11, 12.48], [-7.26, -9.94, 12.52], [-2.9, -7.06, 13.29], [-7.26, -7.11, 14.27], [-7.26, -9.81, 14.38], [-2.9, -9.86, 15.36], [-7.26, -6.98, 16.13], [-2.9, -5.81, 16.17], [-5.81, -8.34, 16.3], [-7.26, -7.16, 18.05], [-7.26, -9.69, 18.18], [-2.9, -8.51, 18.22], [-7.26, -5.63, 18.99], [-2.9, -5.68, 19.97], [-2.9, -8.39, 20.08], [-7.26, -8.44, 21.06], [-2.9, -11.17, 21.83], [-7.26, -9.99, 21.87], [-7.26, -6.91, 22.0], [-2.9, -5.74, 23.75], [-5.8, -8.24, 23.86], [-7.26, -7.08, 23.93], [-2.9, -9.8, 24.64], [-7.26, -9.84, 25.61], [-7.26, -6.97, 25.82], [-5.8, -6.99, 26.82], [-7.26, -9.81, 27.42], [-5.81, -8.58, 27.64], [-5.81, -11.03, 27.68], [-5.58, -4.61, 53.81], [-6.56, -3.0, 52.14], [-5.58, -4.61, 50.47], [-6.58, -3.0, 47.15], [-5.6, -4.6, 45.48], [-6.58, -3.0, 43.81], [-5.6, -4.6, 40.57], [-0.78, -3.0, 38.9], [-5.6, -4.6, 37.22], [-1.58, -4.56, 33.99], [-6.41, -6.16, 32.33], [-1.58, -4.54, 30.68], [-2.67, -6.21, 53.81], [-3.66, -4.61, 52.14], [-2.67, -6.21, 50.47], [-3.67, -4.6, 47.15], [-2.69, -6.21, 45.48], [-3.68, -4.6, 43.81], [-2.7, -6.2, 40.57], [-3.68, -4.6, 38.9], [-2.7, -6.2, 37.22], [-4.49, -6.17, 34.0], [-3.5, -7.76, 32.33], [-4.48, -6.17, 30.67], [-2.67, -9.41, 53.81], [-3.66, -7.81, 52.14], [-2.67, -9.41, 50.47], [-3.67, -7.81, 47.15], [-2.69, -9.41, 45.48], [-3.68, -7.81, 43.81], [-2.7, -9.41, 40.57], [-3.68, -7.81, 38.9], [-2.7, -9.41, 37.22], [-4.48, -9.37, 34.0], [-3.51, -10.97, 32.33], [-4.48, -9.37, 30.66], [-5.58, -7.81, 53.81], [-6.56, -6.21, 52.14], [-5.58, -7.81, 50.47], [-6.58, -6.21, 47.15], [-5.6, -7.81, 45.48], [-6.58, -6.21, 43.81], [-5.6, -7.81, 40.57], [-6.58, -6.2, 38.9], [-5.6, -7.81, 37.22], [-7.39, -7.76, 33.99], [-6.4, -9.36, 32.34], [-7.39, -7.77, 30.67], [-5.58, -1.4, 53.81], [-3.66, -11.02, 52.14], [-5.58, -1.4, 50.47], [-3.67, -11.01, 47.15], [-5.6, -1.4, 45.48], [-3.68, -11.01, 43.81], [-5.6, -1.39, 40.57], [-3.68, -11.01, 38.9], [-5.6, -1.4, 37.22], [-1.58, -1.35, 34.0], [-6.41, -2.95, 32.34], [-1.58, -1.36, 30.66], [-5.58, -11.02, 53.81], [-6.56, -9.41, 52.14], [-5.58, -11.02, 50.47], [-6.58, -9.41, 47.15], [-5.6, -11.01, 45.48], [-6.58, -9.41, 43.81], [-5.6, -11.01, 40.57], [-6.58, -9.41, 38.9], [-5.6, -11.01, 37.22], [-7.39, -10.97, 33.99], [-3.49, -1.35, 32.34], [-7.38, -10.97, 30.67], [-2.67, -3.0, 53.81], [-3.66, -1.4, 52.14], [-2.67, -3.0, 50.47], [-3.67, -1.4, 47.15], [-2.69, -3.0, 45.48], [-3.68, -1.4, 43.81], [-2.7, -3.0, 40.57], [-3.68, -1.4, 38.9], [-2.7, -3.0, 37.22], [-4.48, -2.96, 33.99], [-3.5, -4.57, 32.34], [-4.47, -2.96, 30.68]], "relaxed_positions_A": [[-4.35, -4.47, 6.67], [-4.35, -1.3, 6.69], [-5.81, -0.08, 6.93], [-4.35, -2.89, 7.51], [-5.81, -2.91, 8.52], [-5.8, -0.05, 8.74], [-4.35, -0.09, 9.71], [-5.8, -2.81, 10.4], [-4.35, -1.64, 10.5], [-4.35, -4.16, 10.6], [-5.81, -2.97, 12.35], [-2.9, -5.5, 12.48], [-4.35, -4.33, 12.52], [-5.81, -1.45, 13.29], [-4.35, -1.5, 14.27], [-4.35, -4.2, 14.38], [-5.81, -4.25, 15.36], [-4.35, -1.37, 16.13], [-5.81, -0.2, 16.17], [-2.9, -2.73, 16.3], [-4.35, -1.55, 18.05], [-4.35, -4.08, 18.18], [-5.81, -2.9, 18.22], [-4.35, -0.02, 18.99], [-5.81, -0.07, 19.97], [-5.81, -2.78, 20.08], [-4.35, -2.83, 21.06], [-5.81, -5.56, 21.83], [-4.35, -4.38, 21.87], [-4.35, -1.3, 22.0], [-5.81, -0.13, 23.76], [-2.91, -2.64, 23.87], [-4.36, -1.47, 23.94], [-5.81, -4.2, 24.65], [-4.36, -4.23, 25.61], [-4.36, -1.37, 25.82], [-2.91, -1.39, 26.83], [-4.36, -4.21, 27.43], [-2.91, -2.98, 27.65], [-2.92, -5.43, 27.68], [-1.45, -4.47, 6.67], [-1.45, -1.3, 6.69], [-2.9, -0.08, 6.93], [-1.45, -2.89, 7.51], [-2.9, -2.91, 8.52], [-2.9, -0.05, 8.74], [-1.45, -0.09, 9.71], [-2.9, -2.81, 10.4], [-1.45, -1.64, 10.5], [-1.45, -4.16, 10.6], [-2.9, -2.97, 12.35], [-5.81, -5.5, 12.48], [-1.45, -4.33, 12.52], [-2.9, -1.45, 13.29], [-1.45, -1.5, 14.27], [-1.45, -4.2, 14.38], [-2.9, -4.25, 15.36], [-1.45, -1.37, 16.13], [-2.9, -0.2, 16.17], [-5.81, -2.73, 16.3], [-1.45, -1.55, 18.05], [-1.45, -4.08, 18.18], [-2.9, -2.9, 18.22], [-1.45, -0.02, 18.99], [-2.9, -0.07, 19.97], [-2.9, -2.78, 20.08], [-1.45, -2.83, 21.06], [-2.9, -5.56, 21.83], [-1.45, -4.38, 21.87], [-1.45, -1.3, 22.0], [-2.91, -0.13, 23.75], [-5.81, -2.64, 23.87], [-1.45, -1.47, 23.94], [-2.91, -4.2, 24.65], [-1.46, -4.23, 25.62], [-1.46, -1.37, 25.82], [-5.82, -1.39, 26.83], [-1.46, -4.21, 27.45], [-5.82, -2.98, 27.64], [-5.81, -5.43, 27.68], [-4.35, -10.08, 6.67], [-4.35, -6.91, 6.69], [-5.81, -5.69, 6.93], [-4.35, -8.5, 7.51], [-5.81, -8.52, 8.52], [-5.8, -5.66, 8.74], [-4.35, -5.7, 9.71], [-5.8, -8.42, 10.4], [-4.35, -7.25, 10.5], [-4.35, -9.77, 10.6], [-5.81, -8.58, 12.35], [-2.9, -11.11, 12.48], [-4.35, -9.94, 12.52], [-5.81, -7.06, 13.29], [-4.35, -7.11, 14.27], [-4.35, -9.81, 14.38], [-5.81, -9.86, 15.36], [-4.35, -6.98, 16.13], [-5.81, -5.81, 16.17], [-2.9, -8.34, 16.3], [-4.35, -7.16, 18.05], [-4.35, -9.69, 18.18], [-5.81, -8.51, 18.22], [-4.35, -5.63, 18.99], [-5.81, -5.68, 19.97], [-5.81, -8.39, 20.08], [-4.35, -8.44, 21.06], [-5.81, -11.17, 21.83], [-4.35, -9.99, 21.87], [-4.35, -6.91, 22.0], [-5.81, -5.74, 23.75], [-2.91, -8.25, 23.87], [-4.36, -7.08, 23.94], [-5.81, -9.81, 24.65], [-4.36, -9.84, 25.62], [-4.36, -6.98, 25.83], [-2.91, -7.0, 26.83], [-4.36, -9.81, 27.44], [-2.91, -8.59, 27.65], [-2.91, -11.04, 27.67], [-7.26, -10.08, 6.67], [-7.26, -6.91, 6.69], [-2.9, -5.69, 6.93], [-7.26, -8.5, 7.51], [-2.9, -8.52, 8.52], [-2.9, -5.66, 8.74], [-7.26, -5.7, 9.71], [-2.9, -8.42, 10.4], [-7.26, -7.25, 10.5], [-7.26, -9.77, 10.6], [-2.9, -8.58, 12.35], [-5.81, -11.11, 12.48], [-7.26, -9.94, 12.52], [-2.9, -7.06, 13.29], [-7.26, -7.11, 14.27], [-7.26, -9.81, 14.38], [-2.9, -9.86, 15.36], [-7.26, -6.98, 16.13], [-2.9, -5.81, 16.17], [-5.81, -8.34, 16.3], [-7.26, -7.16, 18.05], [-7.26, -9.69, 18.18], [-2.9, -8.51, 18.22], [-7.26, -5.63, 18.99], [-2.9, -5.68, 19.97], [-2.9, -8.39, 20.08], [-7.26, -8.44, 21.06], [-2.9, -11.17, 21.83], [-7.26, -9.99, 21.87], [-7.26, -6.91, 22.0], [-2.9, -5.74, 23.75], [-5.81, -8.25, 23.87], [-7.26, -7.08, 23.94], [-2.91, -9.81, 24.65], [-7.26, -9.85, 25.61], [-7.26, -6.98, 25.83], [-5.81, -7.0, 26.83], [-7.27, -9.82, 27.43], [-5.82, -8.59, 27.65], [-5.81, -11.04, 27.68], [-5.5, -4.57, 53.94], [-6.48, -2.97, 52.27], [-5.5, -4.57, 50.6], [-6.5, -2.97, 47.28], [-5.52, -4.57, 45.61], [-6.5, -2.97, 43.94], [-5.53, -4.57, 40.7], [-0.7, -2.97, 39.03], [-5.53, -4.57, 37.35], [-1.54, -4.57, 34.0], [-6.36, -6.17, 32.33], [-1.54, -4.56, 30.66], [-2.6, -6.18, 53.94], [-3.58, -4.57, 52.27], [-2.6, -6.18, 50.6], [-3.6, -4.57, 47.28], [-2.62, -6.17, 45.61], [-3.6, -4.57, 43.94], [-2.62, -6.17, 40.7], [-3.6, -4.57, 39.03], [-2.62, -6.17, 37.35], [-4.45, -6.17, 34.0], [-3.46, -7.77, 32.33], [-4.45, -6.18, 30.66], [-2.6, -9.38, 53.94], [-3.58, -7.78, 52.27], [-2.6, -9.38, 50.6], [-3.6, -7.78, 47.28], [-2.62, -9.38, 45.61], [-3.6, -7.78, 43.94], [-2.62, -9.38, 40.7], [-3.6, -7.78, 39.03], [-2.62, -9.38, 37.35], [-4.45, -9.37, 34.0], [-3.46, -10.98, 32.33], [-4.44, -9.38, 30.66], [-5.5, -7.78, 53.94], [-6.48, -6.18, 52.27], [-5.5, -7.78, 50.6], [-6.5, -6.17, 47.28], [-5.52, -7.78, 45.61], [-6.5, -6.17, 43.94], [-5.53, -7.77, 40.7], [-6.51, -6.17, 39.03], [-5.53, -7.77, 37.35], [-7.35, -7.77, 34.0], [-6.37, -9.37, 32.33], [-7.35, -7.76, 30.65], [-5.5, -1.37, 53.94], [-3.58, -10.99, 52.27], [-5.5, -1.37, 50.6], [-3.6, -10.98, 47.28], [-5.52, -1.37, 45.61], [-3.6, -10.98, 43.94], [-5.53, -1.36, 40.7], [-3.6, -10.98, 39.03], [-5.53, -1.36, 37.35], [-1.54, -1.36, 34.01], [-6.37, -2.96, 32.33], [-1.54, -1.36, 30.65], [-5.5, -10.98, 53.94], [-6.48, -9.38, 52.27], [-5.5, -10.99, 50.6], [-6.5, -9.38, 47.28], [-5.52, -10.98, 45.61], [-6.5, -9.38, 43.94], [-5.53, -10.98, 40.7], [-6.51, -9.38, 39.03], [-5.53, -10.98, 37.35], [-7.35, -10.98, 34.0], [-3.45, -1.36, 32.33], [-7.35, -10.97, 30.67], [-2.6, -2.97, 53.94], [-3.58, -1.37, 52.27], [-2.6, -2.97, 50.6], [-3.6, -1.37, 47.28], [-2.62, -2.97, 45.61], [-3.6, -1.37, 43.94], [-2.62, -2.97, 40.7], [-3.6, -1.36, 39.03], [-2.62, -2.97, 37.35], [-4.44, -2.96, 34.0], [-3.46, -4.57, 32.33], [-4.45, -2.97, 30.67]], "largest_force_eV_per_A": 0.077}, "notes_on_the_results": {"warnings": ["The interface has rearranged, moving an atom of W in WSe₂ by 1.8 Å. The work includes that, and another search could end elsewhere."]}, "run_times": ["structure search with the learned potential PET-MAD and D3 (244 atoms): 543 s on 16 vCPUs (AMD EPYC).", "r²SCAN+rVV10 potentials and edges of a bulk crystal in our DFT code, 2 runs (6 to 10 atoms): 5 to 6 s each on 16 vCPUs (AMD EPYC, Intel Xeon).", "HSE06 band edges of a bulk crystal in our DFT code, 2 runs (6 to 10 atoms): 15 to 27 s each on 16 vCPUs (AMD EPYC, Intel Xeon).", "r²SCAN+rVV10 relaxation of a slab in our DFT code, 3 runs (84 to 244 atoms): 142 to 1,943 s each on 16 vCPUs (AMD EPYC, Intel Xeon).", "r²SCAN+rVV10 single point of a slab in our DFT code, 3 runs (84 to 244 atoms): 52 to 395 s each on 16 vCPUs (AMD EPYC)."]}